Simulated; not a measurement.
{"material": "Pm-3m TlCl(110) on R-3m Bi₂Te₃(0001)", "family": "junctions of semiconductors and insulators", "design": {"substrate": "Bi2Te3", "film": "TlCl", "fit": 1}, "method": "One abrupt interface between two stoichiometric slabs in vacuum, at 0 K, with the film strained to the substrate. Indices are on the axes of each space group's standard setting. Each crystal was relaxed beforehand in r²SCAN+rVV10 in VASP. The learned potential PET-MAD ranked its faces and endings, and with D3 chose the arrangement, and but for magnetic metals and some other magnets set the film's thinning and inner displacements and each slab's far face, which DFT holds as they are. r²SCAN+rVV10 in our DFT code (PAW, 480 eV, dipole correction) relaxed up to 6 Å on each side of the interface, and the same atoms of each slab alone, for up to three pairs of endings. The values are those of the pair with the highest work of separation less the cost of its two cuts, which is the potential's less what the bare slabs gain in DFT. Band edges are those of the unstrained bulk crystals in HSE06, plus any spin–orbit shift, lined up by the atoms' potentials in each slab's middle, and followed to the interface along any field there. The spin–orbit shifts of Bi₂Te₃ and TlCl are HSE06's own, on that build. They're how far the whole zone's edges move, against the mean potential, when the coupling is turned on.", "check_against_measurements": {"summary": "The valence offsets were compared with published measurements on 103 pairs, whatever face was measured, and the conduction offsets on 40, many of them derived from measured gaps. They were 0.91 and 0.93 eV off (root mean square). Half of the valence offsets were within 0.38 eV, but 19 missed by over 1 eV, and the worst by 3.9 eV. Sorted afterwards, those with a face that is said to be made neutral by a partly filled plane, or with a warning of a field, did no better than predicting no change, and those with a gap of over 6 eV were about 1.2 eV off. The work and the dipole are unchecked. About a fifth of the library was added after this comparison: most of its magnets, ordered alloys and semimetals, every crystal of over 24 atoms, and those with Pr, Nd or a noble gas.", "properties": {"valence offset": {"bar": "missed, with a mean error in a change of 0.92 eV, against a bar of 0.35 and 1.76 for predicting no change", "least_change_taken_as_resolved": "0.95 eV"}, "conduction offset": {"bar": "missed, with a mean error in a change of 0.70 eV, against a bar of 0.35 and 1.42 for predicting no change", "least_change_taken_as_resolved": "0.95 eV"}}}, "known_limit": "Our DFT code often warns that a k-mesh, which is shifted off Γ, lacks the crystal's symmetry. For 107 bulk crystals with that warning, the HSE06 gaps were within 0.1 eV of VASP's. Its effect on the slabs is untested.", "warnings": ["Nothing tests how far the two crystals would react in time, or whether this interface could be grown. Other faces, endings or oxygen contents can give very different values."], "caution": "Some of these results are doubtful; see the notes after them.", "substrate": {"formula": "Bi2Te3", "space_group": "R-3m", "lattice_lengths_A": [4.393, 4.393, 31.582], "face": "(0001)", "cells_in_the_ending": 1, "outer_planes_before_relaxing": "Te, Bi at 1.7 Å", "on_the_relaxed_bare_face": "each element's outermost atom lies at a depth of 0.0 Å for Te and 1.7 Å for Bi", "hse06_gap_eV": 0.08, "r2scan_rvv10_gap_without_spin_orbit_coupling_eV": 0.72, "spin_orbit_coupling_included": true, "bare_ionisation_energy_eV": 5.3, "bare_electron_affinity_eV": 5.22}, "film": {"formula": "TlCl", "space_group": "Pm-3m", "lattice_lengths_A": [3.796, 3.796, 3.796], "face": "(110)", "cells_in_the_ending": 1, "outer_planes_before_relaxing": "TlCl, TlCl at 2.7 Å", "on_the_relaxed_bare_face": "each element's outermost atom lies at a depth of 0.0 Å for Tl and 0.0 Å for Cl", "note": "The lattice lengths are the unstrained crystal's, and the bare levels the strained film's.", "hse06_gap_eV": 2.22, "r2scan_rvv10_gap_without_spin_orbit_coupling_eV": 2.37, "spin_orbit_coupling_included": true, "bare_ionisation_energy_eV": 6.01, "bare_electron_affinity_eV": 3.79}, "fit": "4 cells of TlCl(110) on 5 of Bi₂Te₃(0001), with [001] along [10-10], in 83.6 Å² and 131 atoms; the film is strained by +2.3% and +0.2% in the plane and −1.0% along its normal", "values": {"valence_offset_eV": -0.6, "conduction_offset_eV": 1.53, "work_of_separation_J_per_m2": 0.28, "shortest_distance_across_A": 3.53, "interface_dipole_eV": 0.11, "alignment": "straddling (type I), with the lower conduction edge in Bi₂Te₃ and the higher valence edge in Bi₂Te₃"}, "standard_errors": {}, "definitions": {"valence_offset_eV": "The film's valence edge less the substrate's.", "conduction_offset_eV": "The film's conduction edge less the substrate's.", "work_of_separation_J_per_m2": "The energy to part the interface into two relaxed slabs, with the film still strained.", "shortest_distance_across_A": "The shortest distance between an atom of the substrate and one of the film.", "interface_dipole_eV": "How far joining raises the film's levels against the substrate's, from where a common vacuum level puts them."}, "search": ["the learned potential PET-MAD, with D3's dispersion, relaxed 32 placings, and has a work of separation of 0.28 J/m² for this one", "Bi₂Te₃ ends, before relaxing and in one cell of its face, in Te, Bi at 1.7 Å", "TlCl ends, before relaxing and in one cell of its face, in TlCl, TlCl at 2.7 Å"], "other_endings": [], "bonding": "shortest distance across 3.53 Å (Tl–Te, the film's atom first); contacts within 1.17 times their covalent radii and 0.7 Å of both atoms' shortest: none", "structure": {"cell_A": [[0.0, 7.609, 0.0], [-10.983, -3.805, 0.0], [0.0, 0.0, 61.44]], "symbols": "Te Bi Te Bi Te Te Bi Te Bi Te Te Bi Te Bi Te Te Bi Te Bi Te Te Bi Te Bi Te Te Bi Te Bi Te Te Bi Te Bi Te Te Bi Te Bi Te Te Bi Te Bi Te Te Bi Te Bi Te Te Bi Te Bi Te Te Bi Te Bi Te Te Bi Te Bi Te Te Bi Te Bi Te Te Bi Te Bi Te Tl Cl Tl Cl Tl Cl Tl Cl Tl Cl Tl Cl Tl Cl Tl Cl Tl Cl Tl Cl Tl Cl Tl Cl Tl Cl Tl Cl Tl Cl Tl Cl Tl Cl Tl Cl Tl Cl Tl Cl Tl Cl Tl Cl Tl Cl Tl Cl Tl Cl Tl Cl Tl Cl Tl Cl", "substrate_atoms": 75, "positions_from_the_learned_potential_A": [[-8.78, 0.0, 6.78], [-6.58, 1.27, 8.49], [-8.78, 2.54, 10.55], [-8.79, 0.0, 12.59], [-6.59, 1.27, 14.3], [-8.79, 2.54, 17.32], [-6.59, 3.8, 19.04], [-6.59, 1.27, 21.07], [-8.79, 2.54, 23.11], [-6.59, 3.8, 24.83], [-6.59, 1.27, 27.84], [-8.79, 2.54, 29.56], [-8.8, 0.0, 31.61], [-6.6, 1.23, 33.66], [-8.79, 2.52, 35.35], [-4.39, 0.0, 6.78], [-2.19, 1.27, 8.49], [-4.39, 2.54, 10.55], [-4.39, 0.0, 12.59], [-2.2, 1.27, 14.3], [-4.39, 2.54, 17.32], [-2.2, 3.8, 19.04], [-2.2, 1.27, 21.07], [-4.39, 2.54, 23.11], [-2.2, 3.8, 24.83], [-2.2, 1.27, 27.84], [-4.39, 2.54, 29.56], [-4.39, -0.0, 31.62], [-2.21, 1.25, 33.66], [-4.4, 2.52, 35.35], [-6.58, 3.81, 6.78], [-4.39, 5.08, 8.49], [-6.59, -1.26, 10.55], [-6.59, 3.8, 12.59], [-4.39, 5.07, 14.3], [-6.59, -1.27, 17.32], [-4.39, -0.0, 19.04], [-4.39, 5.07, 21.07], [-6.59, -1.27, 23.11], [-4.39, -0.0, 24.83], [-4.39, 5.07, 27.84], [-6.59, -1.27, 29.56], [-6.59, 3.81, 31.6], [-4.4, 5.07, 33.65], [-6.6, -1.25, 35.38], [-10.98, -3.8, 6.78], [-8.78, -2.53, 8.49], [-10.98, -1.26, 10.55], [-10.98, -3.8, 12.59], [-8.79, -2.54, 14.3], [-10.98, -1.27, 17.32], [-8.79, -0.0, 19.04], [-8.79, -2.54, 21.07], [-10.98, -1.27, 23.11], [-8.79, -0.0, 24.83], [-8.79, -2.54, 27.84], [-0.0, 2.54, 29.56], [-10.98, -3.8, 31.61], [-8.8, -2.53, 33.65], [-0.0, 2.54, 35.37], [-2.19, 3.81, 6.78], [-10.98, 1.27, 8.49], [-2.19, 6.34, 10.55], [-2.2, 3.8, 12.59], [-0.0, 5.07, 14.3], [-2.2, 6.34, 17.32], [-0.0, 7.61, 19.04], [-0.0, 5.07, 21.07], [-2.2, 6.34, 23.11], [-0.0, 7.61, 24.83], [-10.98, 1.27, 27.84], [-2.2, 6.34, 29.56], [-2.21, 3.8, 31.62], [-0.0, 5.05, 33.67], [-2.2, 6.34, 35.37], [-9.2, -0.67, 54.66], [-6.48, 5.05, 54.63], [-6.47, -0.66, 52.06], [-9.22, -2.56, 52.1], [-9.21, -0.66, 49.34], [-6.47, 5.05, 49.34], [-6.47, -0.66, 46.68], [-9.21, -2.56, 46.68], [-9.21, -0.66, 44.02], [-6.47, 5.05, 44.02], [-6.49, -0.71, 41.39], [-9.21, -2.53, 41.34], [-9.02, -0.66, 38.53], [-6.47, 5.0, 38.77], [-3.71, -0.67, 54.66], [-0.98, 5.05, 54.63], [-0.97, 6.95, 52.06], [-3.72, 5.05, 52.1], [-3.72, -0.66, 49.34], [-0.98, 5.05, 49.34], [-0.98, 6.95, 46.68], [-3.72, 5.05, 46.68], [-3.72, -0.66, 44.02], [-0.98, 5.05, 44.02], [-1.11, 6.92, 41.26], [-3.72, 5.08, 41.32], [-4.03, -0.61, 38.55], [-0.87, 5.0, 38.71], [-9.2, 3.13, 54.66], [-6.48, 1.25, 54.63], [-6.47, 3.14, 52.06], [-9.22, 1.25, 52.1], [-9.21, 3.14, 49.34], [-6.47, 1.24, 49.34], [-6.47, 3.14, 46.68], [-9.21, 1.24, 46.68], [-9.21, 3.14, 44.02], [-6.47, 1.24, 44.02], [-6.44, 3.07, 41.2], [-9.19, 1.23, 41.33], [-9.39, 3.17, 38.8], [-6.53, 1.22, 38.66], [-3.71, 3.13, 54.66], [-0.98, 1.25, 54.63], [-0.97, 3.14, 52.06], [-3.72, 1.25, 52.1], [-3.72, 3.14, 49.34], [-0.98, 1.24, 49.34], [-0.98, 3.14, 46.68], [-3.72, 1.24, 46.68], [-3.72, 3.14, 44.02], [-0.98, 1.24, 44.02], [-0.83, 3.12, 41.31], [-3.74, 1.24, 41.3], [-3.43, 3.2, 38.73], [-1.03, 1.18, 38.72]], "relaxed_positions_A": [[-8.78, 0.0, 6.78], [-6.58, 1.27, 8.49], [-8.78, 2.54, 10.55], [-8.79, 0.0, 12.59], [-6.59, 1.27, 14.3], [-8.79, 2.54, 17.32], [-6.59, 3.8, 19.04], [-6.59, 1.27, 21.07], [-8.79, 2.54, 23.11], [-6.59, 3.8, 24.83], [-6.59, 1.27, 27.84], [-8.79, 2.54, 29.56], [-8.79, -0.0, 31.61], [-6.59, 1.23, 33.64], [-8.78, 2.51, 35.34], [-4.39, 0.0, 6.78], [-2.19, 1.27, 8.49], [-4.39, 2.54, 10.55], [-4.39, 0.0, 12.59], [-2.2, 1.27, 14.3], [-4.39, 2.54, 17.32], [-2.2, 3.8, 19.04], [-2.2, 1.27, 21.07], [-4.39, 2.54, 23.11], [-2.2, 3.8, 24.83], [-2.2, 1.27, 27.84], [-4.39, 2.54, 29.56], [-4.38, -0.01, 31.62], [-2.19, 1.25, 33.67], [-4.41, 2.5, 35.36], [-6.58, 3.81, 6.78], [-4.39, 5.08, 8.49], [-6.59, -1.26, 10.55], [-6.59, 3.8, 12.59], [-4.39, 5.07, 14.3], [-6.59, -1.27, 17.32], [-4.39, 0.0, 19.04], [-4.39, 5.07, 21.07], [-6.59, -1.27, 23.11], [-4.39, 0.0, 24.83], [-4.39, 5.07, 27.84], [-6.59, -1.27, 29.56], [-6.59, 3.81, 31.6], [-4.39, 5.07, 33.66], [-6.59, -1.26, 35.37], [-10.98, -3.8, 6.78], [-8.78, -2.53, 8.49], [-10.98, -1.26, 10.55], [-10.98, -3.8, 12.59], [-8.79, -2.54, 14.3], [-10.98, -1.27, 17.32], [-8.79, 0.0, 19.04], [-8.79, -2.54, 21.07], [-10.98, -1.27, 23.11], [-8.79, 0.0, 24.83], [-8.79, -2.54, 27.84], [0.0, 2.54, 29.56], [-10.98, -3.81, 31.61], [-8.79, -2.54, 33.65], [0.01, 2.53, 35.39], [-2.19, 3.81, 6.78], [-10.98, 1.27, 8.49], [-2.19, 6.34, 10.55], [-2.2, 3.8, 12.59], [0.0, 5.07, 14.3], [-2.2, 6.34, 17.32], [0.0, 7.61, 19.04], [0.0, 5.07, 21.07], [-2.2, 6.34, 23.11], [0.0, 7.61, 24.83], [-10.98, 1.27, 27.84], [-2.2, 6.34, 29.56], [-2.2, 3.8, 31.61], [-0.0, 5.04, 33.67], [-2.19, 6.32, 35.38], [-9.2, -0.69, 54.56], [-6.48, 5.03, 54.53], [-6.47, -0.68, 51.96], [-9.22, -2.58, 51.99], [-9.21, -0.68, 49.23], [-6.47, 5.02, 49.23], [-6.47, -0.68, 46.58], [-9.21, -2.59, 46.58], [-9.21, -0.68, 43.92], [-6.47, 5.02, 43.92], [-6.49, -0.71, 41.34], [-9.22, -2.53, 41.24], [-9.0, -0.66, 38.61], [-6.48, 4.99, 38.72], [-3.71, -0.69, 54.56], [-0.98, 5.03, 54.53], [-0.97, 6.93, 51.96], [-3.72, 5.03, 51.99], [-3.72, -0.68, 49.23], [-0.98, 5.02, 49.23], [-0.98, 6.93, 46.58], [-3.72, 5.02, 46.58], [-3.72, -0.68, 43.92], [-0.98, 5.02, 43.92], [-1.1, 6.91, 41.21], [-3.71, 5.07, 41.22], [-4.04, -0.61, 38.57], [-0.85, 4.96, 38.65], [-9.2, 3.11, 54.56], [-6.48, 1.22, 54.53], [-6.47, 3.12, 51.96], [-9.22, 1.22, 51.99], [-9.21, 3.12, 49.23], [-6.47, 1.22, 49.23], [-6.47, 3.12, 46.58], [-9.21, 1.22, 46.58], [-9.21, 3.12, 43.92], [-6.47, 1.22, 43.92], [-6.44, 3.08, 41.14], [-9.2, 1.2, 41.22], [-9.4, 3.18, 38.76], [-6.55, 1.19, 38.61], [-3.71, 3.11, 54.56], [-0.98, 1.22, 54.53], [-0.97, 3.12, 51.96], [-3.72, 1.22, 51.99], [-3.72, 3.12, 49.23], [-0.98, 1.22, 49.23], [-0.98, 3.12, 46.58], [-3.72, 1.22, 46.58], [-3.72, 3.12, 43.92], [-0.98, 1.22, 43.92], [-0.85, 3.11, 41.25], [-3.75, 1.22, 41.2], [-3.4, 3.2, 38.72], [-1.06, 1.16, 38.67]], "largest_force_eV_per_A": 0.05}, "notes_on_the_results": {"warnings": ["Spin–orbit coupling may close or invert Bi₂Te₃'s gap, so its edges may be out by a few tenths of an eV.", "The comparison with measurements had no search of the whole zone, and took every spin–orbit shift from r²SCAN, so it doesn't test how the edges of Bi₂Te₃ and TlCl are found here."]}, "run_times": ["structure search with the learned potential PET-MAD and D3 (131 atoms): 273 s on 16 vCPUs (AMD EPYC).", "r²SCAN+rVV10 potentials and edges of a bulk crystal in our DFT code, 2 runs (2 to 5 atoms): 4 to 7 s each on 16 vCPUs (AMD EPYC).", "HSE06 band edges of a bulk crystal in our DFT code, 2 runs (2 to 5 atoms): 4 to 10 s each on 16 vCPUs (AMD EPYC).", "r²SCAN+rVV10 relaxation of a slab in our DFT code, 3 runs (56 to 131 atoms): 39 to 549 s each on 16 vCPUs (AMD EPYC, Intel Xeon).", "r²SCAN+rVV10 single point of a slab in our DFT code, 3 runs (56 to 131 atoms): 37 to 191 s each on 16 vCPUs (AMD EPYC, Intel Xeon).", "HSE06 band edges of Bi₂Te₃, at listed points and over the zone, in our DFT code (5 atoms): 14 s on 16 vCPUs (AMD EPYC).", "HSE06 band edges of Bi₂Te₃ over the zone, without and with spin–orbit coupling, each started from r²SCAN, in our DFT code (5 atoms): 174 s on 16 vCPUs (Intel Xeon).", "HSE06 band edges of TlCl, at listed points and over the zone, in our DFT code (2 atoms): 6 s on 16 vCPUs (AMD EPYC).", "HSE06 band edges of TlCl over the zone, without and with spin–orbit coupling, each started from r²SCAN, in our DFT code (2 atoms): 19 s on 16 vCPUs (Intel Xeon)."]}